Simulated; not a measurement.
{"title": "Diffusion of Al through ordered Ti₂CN, as an interstitial", "series": ["Al in conducting nitrides, between the sites", "Guests in ordered Ti₂CN, between the sites"], "method": "Plane-wave PAW DFT in our DFT code, in a neutral periodic cell of the ideal crystal, of fixed size, at 0 K, with no zero-point energy or spin–orbit coupling. The learned potential PET-OMat-S 1.0 proposed starting structures, and gives none of the values. r²SCAN relaxed them with quicker settings: a 2×2×2 k-mesh, a smearing of 0.2 eV, coarser grids, larger cores for a host's late metals, and plane waves that fade out around 390 eV. r²SCAN's energies are single points at those structures, on a 6×6×6 mesh (interpolated from a coarser one) with that cutoff at 510 eV and a search for lower electronic and magnetic states, and are extrapolated from a smearing of 0.1 eV to none. PBEsol, RPBE and optB86b-vdW gave single points on the coarse mesh, with spin only where r²SCAN has moments and with those structures stretched to each one's own lattice, and take r²SCAN's correction for the mesh. HSE06 did likewise at r²SCAN's lattice, for r²SCAN's lowest form and highest saddle alone, though a hybrid on so coarse a mesh is unreliable in a conductor.", "search": "The potential found 8 forms and tried 40 paths between them. r²SCAN then made 11 relaxations, screened the saddles that could matter by single points, and made 5 climbing-image elastic bands, from bent starts. No saddle's vibrations were calculated. The search lets the guest push out a host atom that stays near, but adds no other defect to the ideal crystal. This is diffusion through the perfect lattice, while in a real film grain boundaries are often much faster.", "definitions": "The migration barrier is the highest saddle of the lowest path found on which the guest can travel without end, over the defect's lowest form. The highest saddle over the guest's own element is the solution energy plus the barrier. The guest comes from face-centred cubic Al. The host's formation energy takes its carbon from diamond. A relaxation volume is by how much the defect would swell the crystal at a fixed shape (which the bulk modulus also assumes), and directions are on the conventional cell's three axes.", "known_errors": "Interstitials' barriers in compounds haven't been checked against measurements. In tests, a final mesh 1.6 times as dense moved 9 barriers by 0.01 eV on average (0.4% of their size, and 0.03 eV at most), and 21 vacancies' formation energies by 0.03 eV on average (1.4% of their size, and 0.13 eV at most). Cells of twice the size moved 14 barriers by 0.09 eV on average (3.0% of their size, and 0.39 eV at most), and 12 vacancies' formation energies by 0.07 eV on average (2.3% of their size, and 0.29 eV at most). VASP in our DFT code's place moved 7 barriers by 0.01 eV on average (0.3% of their size, and 0.02 eV at most), and 4 vacancies' formation energies by 0.01 eV on average (0.3% of their size, and 0.02 eV at most). The search can miss a lower path or form. Of 53 routes that a test searched again, twice as hard and with other potentials, 4 ended with a saddle or a resting form over 0.1 eV lower, and 2 with one that much higher, by up to 23% of the barrier. ", "host": {"name": "ordered Ti₂CN", "structure": "rock salt with C and N in the γ-LiFeO₂ order, as a model of the random alloy", "space_group": "I4_1/amd (141)", "r²SCAN lattice constants, Å": [4.272, 4.272, 8.582], "r²SCAN bulk modulus, GPa": 280, "supercell": "128 sites, at least 12.08 Å from their images", "formation energy, eV per atom": {"r²SCAN": -1.54, "PBEsol": -1.47, "RPBE": -1.24, "optB86b-vdW": -1.49}, "r²SCAN mean Bader charges, e": {"Ti": 1.83, "C": -1.9, "N": -1.76}}, "values": {"migration barrier, eV": {"r²SCAN": 1.33, "PBEsol": 1.3, "RPBE": 1.25, "optB86b-vdW": 1.29, "HSE06": 1.24}, "solution energy, eV": {"r²SCAN": 7.52, "PBEsol": 7.53, "RPBE": 7.09, "optB86b-vdW": 7.3}, "highest saddle over the guest's own element, eV": {"r²SCAN": 8.85, "PBEsol": 8.83, "RPBE": 8.34, "optB86b-vdW": 8.59}, "directions": "That barrier is for travel along [1 0 0] or any equivalent.", "migration barrier in all three dimensions, eV": {"r²SCAN": 2.22, "PBEsol": 2.12, "RPBE": 2.08, "optB86b-vdW": 2.11}, "agreement": "r²SCAN, PBEsol, RPBE and optB86b-vdW put the migration barrier from 1.25 to 1.33 eV, a spread of 6% of r²SCAN's value."}, "rates": {"about": "Each is log₁₀ of a rate in s⁻¹, as ν exp(−E/kT) with that functional's energy. ν is 12 THz, the frequency in a sine-shaped well of the limiting hop's r²SCAN height, length and mass. That leaves out the entropy and the number of equivalent hops, which can add two or more decades, and an error of 0.1 eV is 0.75 decades at 400 °C.", "one interstitial's passages over the highest saddle": {"100 °C": {"r²SCAN": -4.9, "PBEsol": -4.5, "RPBE": -3.8, "optB86b-vdW": -4.3}, "400 °C": {"r²SCAN": 3.1, "PBEsol": 3.4, "RPBE": 3.7, "optB86b-vdW": 3.5}, "800 °C": {"r²SCAN": 6.8, "PBEsol": 7.0, "RPBE": 7.2, "optB86b-vdW": 7.1}}}, "the lowest form, in r²SCAN": {"form": "The guest lies off the sites, 1.81 Å from the nearest.", "guest's nearest atoms' distances, Å": {"N": [1.82, 1.82], "C": [1.89, 1.89], "Ti": [2.24, 2.24, 2.3, 2.3]}, "guest's Bader charge, e": 2.37, "guest's Bader volume, Å³": 3.1, "guest's moment, μB": 0.0, "relaxation volume, Å³": 19.5, "atoms around the guest (x y z from it, Å)": "N -1.06 -1.02 -1.06; N 1.06 -1.02 1.06; C 1.07 1.13 -1.08; C -1.07 1.13 1.08; Ti 1.35 -1.20 -1.33; Ti -1.35 -1.20 1.33; Ti -1.26 1.44 -1.28; Ti 1.26 1.44 1.27; Ti -1.07 -3.16 -1.05; Ti 1.07 -3.16 1.05"}, "the highest saddle, in r²SCAN": {"on a hop in which": "the guest moves 1.24 Å", "guest's nearest atoms' distances, Å": {"N": [1.75], "C": [1.84, 1.95], "Ti": [2.13]}, "guest's Bader charge, e": 2.31, "guest's Bader volume, Å³": 3.5, "guest's moment, μB": 0.0, "relaxation volume, Å³": 20.6, "atoms around the guest (x y z from it, Å)": "N -1.56 -0.33 0.72; C 0.78 -0.33 -1.63; C 0.81 1.62 0.73; Ti 1.54 -0.45 1.40; Ti -1.51 -0.39 -1.71; Ti -1.44 1.92 0.79; Ti 0.84 1.86 -1.53; C 0.82 -2.36 0.74; N -1.36 1.78 -1.46; Ti 0.81 -2.44 -1.40; Ti -1.36 -2.48 0.76; N -1.36 -2.46 -1.47; N 0.75 -0.33 3.10; Ti -1.38 -0.33 2.93; N 3.23 -0.33 0.66; Ti 2.97 -0.33 -1.50"}, "path": {"about": "Energies here are r²SCAN's with the quicker settings, over form A, which is the lowest with the final ones. These hops can be repeated without end, and each round advances the guest by 2.14 Å along [1 0 0] on average.", "forms": {"A": {"energy, eV": 0.0, "form": "The guest lies off the sites, 1.81 Å from the nearest."}, "B": {"energy, eV": 1.29, "form": "The guest lies off the sites, 0.92 Å from the nearest. Empty or shared site: Ti (0.9 Å from the guest). An atom of Ti (2.1 Å from the guest) lies off the sites, 1.85 Å from an atom of N."}}, "hops": [{"from": "A", "to": "B", "in which": "the guest moves 1.24 Å", "top, eV": 1.36}, {"from": "B", "to": "A", "in which": "the guest moves 1.24 Å", "top, eV": 1.36}]}, "run_times": ["r²SCAN relaxation of the perfect supercell, in our DFT code (128 atoms): 63 s on 16 vCPUs (AMD EPYC).", "r²SCAN single points at the full cutoff, on the fine mesh with a search for lower electronic states, and on the coarse mesh, in our DFT code, 3 runs (128 to 129 atoms): 909 to 1,372 s each on 16 vCPUs (AMD EPYC, Intel Xeon).", "single points in PBEsol, RPBE, optB86b-vdW, in our DFT code, 2 runs (128 to 129 atoms): 143 to 655 s each on 8 vCPUs (AMD EPYC, Intel Xeon).", "relaxations of a reference crystal or molecule in each functional, in our DFT code, 10 runs (2 to 8 atoms): 4 to 119 s each on 8 vCPUs (AMD EPYC).", "a search for forms and paths with the learned potential PET-OMat-S 1.0, which only proposes structures (129 atoms): 616 s on 8 vCPUs (AMD EPYC).", "a stretch of the search for the lowest path, which is many r²SCAN relaxations and elastic bands, in our DFT code, 2 runs (129 atoms): 1,584 to 3,438 s each on 16 vCPUs (Intel Xeon).", "r²SCAN single points at the full cutoff, on the fine mesh with a search for lower electronic states, and on the coarse mesh, in our DFT code (129 atoms): 740 s on 32 vCPUs (AMD EPYC).", "single points in HSE06, in our DFT code (129 atoms): 51 s on one H200."]}